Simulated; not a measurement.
{"formula": "LaTiSbO6", "space_group": "Pna2_1", "property": "band gap", "method": {"name": "HSE06, without phonons or spin–orbit coupling, but for the values that name the coupling", "program": "dft"}, "notes": ["HSE06's band edges were sought on its k-mesh, at points where the ground state's bands lie at or near their edges, and where its own levels pointed to a narrower gap. So a place that symmetry doesn't fix is usually taken from those bands, and is only rough.", "The change that spin–orbit coupling makes to the gap is from HSE06 made self-consistent with it.", "Coordinates of k are in the reciprocal axes of the conventional cell."], "values": {"band_gap_eV": 4.35, "gap_type": "indirect", "valence_top_at": "Γ", "conduction_bottom_at": "near k = (0, 0.4, 0)", "least_direct_gap_eV": 4.43, "least_direct_gap_at": "near k = (0, 0.33, 0)", "band_gap_with_spin_orbit_eV": 4.35, "least_direct_gap_with_spin_orbit_eV": 4.43}, "structure": {"cell": {"a": 10.937, "b": 5.492, "c": 7.552}, "sites": [["La", "4a", 0.0407, 0.0414, 0], ["Ti", "4a", 0.1458, 0.545, 0.2525], ["Sb", "4a", 0.1419, 0.5415, 0.7452], ["O", "4a", 0.0201, 0.2811, 0.2829], ["O", "4a", 0.0282, 0.2649, 0.7136], ["O", "4a", 0.1267, 0.6473, 0.4971], ["O", "4a", 0.1441, 0.4566, 0.0011], ["O", "4a", 0.2052, 0.8704, 0.1978], ["O", "4a", 0.2168, 0.8627, 0.8033]], "relaxed_in": "r²SCAN", "starting_structure": "a guess, made by putting other elements into another crystal's structure, and relaxing or resizing it with learned potentials"}, "ground_state": {"method": "r²SCAN", "program": "dft", "energy_above_hull_meV_per_atom": 0, "band_gap_eV": 3.2, "band_gap_with_spin_orbit_eV": 3.2, "magnetic_order": "none"}, "notes_on_the_results": {"on_the_method": {"known_error": "In our tests on 35 oxides of early transition metals to which it gave over 4 eV, HSE06's gap was always wider than the measured one, mostly an edge of absorption, by 1.0 eV on average."}}, "run_times": {"this_property": ["HSE06 single point with band energies, 2 runs (36 atoms): 24 s (12 k-points, bands at 1 k-point) and 53 s (18 k-points, bands at 7 k-points) on 16 vCPUs (AMD EPYC).", "HSE06+SOC single point with band energies (36 atoms, 12 k-points, bands at 1 k-point): 5.0 min on 32 vCPUs (Intel Xeon).", "Together these used 3.0 vCPU-hours."]}}